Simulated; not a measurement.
{"material": "Pc Ag₂ZnSiO₄(010) on P-31m CaSb₂O₆(10-11)", "family": "junctions of semiconductors and insulators", "design": {"substrate": "CaSb2O6", "film": "Ag2ZnSiO4", "fit": 1}, "method": "One abrupt interface between two stoichiometric slabs in vacuum, at 0 K, with the film strained to the substrate. Indices are on the axes of each space group's standard setting. Each crystal was relaxed beforehand in r²SCAN+rVV10 in VASP. The learned potential PET-MAD ranked its faces and endings, and with D3 chose the arrangement, and but for magnetic metals and some other magnets set the film's thinning and inner displacements and each slab's far face, which DFT holds as they are. r²SCAN+rVV10 in our DFT code (PAW, 480 eV, dipole correction) relaxed up to 6 Å on each side of the interface, and the same atoms of each slab alone, for up to three pairs of endings. The values are those of the pair with the highest work of separation less the cost of its two cuts, which is the potential's less what the bare slabs gain in DFT. Band edges are those of the unstrained bulk crystals in HSE06, plus any spin–orbit shift from r²SCAN in VASP, lined up by the atoms' potentials in each slab's middle, and followed to the interface along any field there.", "check_against_measurements": {"summary": "The valence offsets were compared with published measurements on 103 pairs, whatever face was measured, and the conduction offsets on 40, many of them derived from measured gaps. They were 0.91 and 0.93 eV off (root mean square). Half of the valence offsets were within 0.38 eV, but 19 missed by over 1 eV, and the worst by 3.9 eV. Sorted afterwards, those with a face that is said to be made neutral by a partly filled plane, or with a warning of a field, did no better than predicting no change, and those with a gap of over 6 eV were about 1.2 eV off. The work and the dipole are unchecked. About a fifth of the library was added after this comparison: most of its magnets, ordered alloys and semimetals, every crystal of over 24 atoms, and those with Pr, Nd or a noble gas.", "properties": {"valence offset": {"bar": "missed, with a mean error in a change of 0.92 eV, against a bar of 0.35 and 1.76 for predicting no change", "least_change_taken_as_resolved": "0.95 eV"}, "conduction offset": {"bar": "missed, with a mean error in a change of 0.70 eV, against a bar of 0.35 and 1.42 for predicting no change", "least_change_taken_as_resolved": "0.95 eV"}}}, "warnings": ["Nothing tests how far the two crystals would react in time, or whether this interface could be grown. Other faces, endings or oxygen contents can give very different values."], "caution": "Some of these results are doubtful; see the notes after them.", "substrate": {"formula": "CaSb2O6", "space_group": "P-31m", "lattice_lengths_A": [5.253, 5.253, 4.989], "face": "(10-11)", "cells_in_the_ending": 1, "outer_planes_before_relaxing": "O₂, SbO at 0.8 Å, CaO at 1.3 Å, Sb at 1.7 Å", "on_the_relaxed_bare_face": "each element's outermost atom lies at a depth of 0.0 Å for O, 0.7 Å for Sb and 1.1 Å for Ca", "hse06_gap_eV": 4.8, "r2scan_rvv10_gap_without_spin_orbit_coupling_eV": 3.64, "spin_orbit_coupling_included": true, "bare_ionisation_energy_eV": 8.9, "bare_electron_affinity_eV": 4.1}, "film": {"formula": "Ag2ZnSiO4", "space_group": "Pc", "lattice_lengths_A": [5.418, 5.459, 8.739], "face": "(010)", "cells_in_the_ending": 1, "outer_planes_before_relaxing": "AgZnO, O at 0.3 Å, AgSiO at 0.8 Å, O at 1.4 Å", "on_the_relaxed_bare_face": "each element's outermost atom lies at a depth of 0.0 Å for O, 0.5 Å for Ag, 1.0 Å for Si and 1.0 Å for Zn", "note": "The lattice lengths are the unstrained crystal's, and the bare levels the strained film's.", "hse06_gap_eV": 2.18, "r2scan_rvv10_gap_without_spin_orbit_coupling_eV": 0.99, "spin_orbit_coupling_included": true, "bare_ionisation_energy_eV": 7.03, "bare_electron_affinity_eV": 4.86}, "fit": "2 cells of Ag₂ZnSiO₄(010) on 2 of CaSb₂O₆(10-11), with [100] along [1-210], in 70.9 Å² and 268 atoms; the film is strained by −2.1% and −3.8% in the plane and +4.0% along its normal", "values": {"valence_offset_eV": 1.23, "conduction_offset_eV": -1.4, "work_of_separation_J_per_m2": 1.19, "shortest_distance_across_A": 1.99, "interface_dipole_eV": -0.64, "alignment": "straddling (type I), with the lower conduction edge in Ag₂ZnSiO₄ and the higher valence edge in Ag₂ZnSiO₄"}, "standard_errors": {}, "definitions": {"valence_offset_eV": "The film's valence edge less the substrate's.", "conduction_offset_eV": "The film's conduction edge less the substrate's.", "work_of_separation_J_per_m2": "The energy to part the interface into two relaxed slabs, with the film still strained.", "shortest_distance_across_A": "The shortest distance between an atom of the substrate and one of the film.", "interface_dipole_eV": "How far joining raises the film's levels against the substrate's, from where a common vacuum level puts them."}, "search": ["the learned potential PET-MAD, with D3's dispersion, relaxed 32 placings, and has a work of separation of 1.17 J/m² for this one", "CaSb₂O₆ ends, before relaxing and in one cell of its face, in O₂, SbO at 0.8 Å, CaO at 1.3 Å, Sb at 1.7 Å", "Ag₂ZnSiO₄ ends, before relaxing and in one cell of its face, in AgZnO, O at 0.3 Å, AgSiO at 0.8 Å, O at 1.4 Å"], "other_endings": [], "bonding": "shortest distance across 1.99 Å (Zn–O, the film's atom first); contacts within 1.17 times their covalent radii and 0.7 Å of both atoms' shortest: Zn–O 1.4 per nm² at 1.99 Å, O–Sb 2.8 per nm² at 2.02–2.04 Å, Ag–O 4.2 per nm² at 2.31–2.40 Å, O–Ca 1.4 per nm² at 2.74 Å", "structure": {"cell_A": [[5.253, 0.0, 0.0], [0.0, 13.504, 0.0], [0.0, 0.0, 60.48]], "symbols": "O O Sb O Ca O Sb O O O O Sb O Ca O Sb O O O O Sb O Ca O Sb O O O O Sb O Ca O Sb O O O O Sb O Ca O Sb O O O O Sb O Ca O Sb O O O O Sb O Ca O Sb O O O O Sb O Ca O Sb O O O O Sb O Ca O Sb O O O O Sb O Ca O Sb O O O O Sb O Ca O Sb O O O O Sb O Ca O Sb O O O Zn Ag O O Ag Si O O Si Ag O O Ag Zn O O Zn Ag O O Ag Si O O Si Ag O O Ag Zn O O Zn Ag O O Ag Si O O Si Ag O O Ag Zn O O Zn Ag O O Ag Si O O Si Ag O O Ag Zn O O Zn Ag O O Ag Si O O Si Ag O O Ag Zn O O Zn Ag O O Ag Si O O Si Ag O O Ag Zn O O Zn Ag O O Ag Si O O Si Ag O O Ag Zn O O Zn Ag O O Ag Si O O Si Ag O O Ag Zn O O Zn Ag O O Ag Si O O Si Ag O O Ag Zn O O Zn Ag O O Ag Si O O Si Ag O O Ag Zn O", "substrate_atoms": 108, "positions_from_the_learned_potential_A": [[3.7, 1.98, 6.51], [1.98, 5.96, 6.65], [5.18, 0.88, 7.24], [0.95, 2.65, 7.26], [0.15, 4.92, 7.64], [1.72, 0.29, 7.87], [2.63, 2.08, 8.15], [3.33, 3.91, 8.57], [4.25, 1.15, 8.94], [0.97, 5.02, 9.82], [1.9, 2.29, 10.01], [2.63, 4.1, 10.43], [3.59, 5.83, 10.72], [0.01, 1.25, 11.04], [4.29, 3.4, 11.3], [0.0, 5.13, 11.57], [3.32, 0.21, 11.95], [1.66, 4.22, 12.19], [0.97, 1.33, 13.19], [4.56, 5.35, 13.42], [2.63, 0.42, 13.81], [3.59, 2.14, 14.08], [2.63, 4.31, 14.37], [1.66, 6.47, 14.66], [0.0, 1.44, 14.93], [0.69, 3.27, 15.31], [1.66, 0.53, 15.55], [3.59, 4.4, 16.55], [4.56, 1.66, 16.78], [5.25, 3.49, 17.17], [0.97, 5.21, 17.44], [2.63, 0.62, 17.73], [1.66, 2.79, 18.02], [2.63, 4.51, 18.29], [3.32, 6.34, 18.67], [4.29, 3.6, 18.91], [3.59, 0.71, 19.91], [1.93, 4.72, 20.14], [2.62, 6.55, 20.51], [0.99, 1.52, 20.82], [0.04, 3.68, 21.12], [4.27, 5.86, 21.4], [2.65, 0.81, 21.67], [3.4, 2.62, 22.09], [1.63, 6.66, 22.24], [1.06, 3.72, 23.29], [2.0, 0.98, 23.54], [2.72, 2.81, 23.96], [3.64, 4.56, 24.32], [5.22, 13.48, 24.47], [4.38, 2.19, 24.88], [0.16, 3.99, 25.07], [0.84, 5.74, 25.33], [1.69, 2.81, 25.63], [1.07, 8.73, 6.51], [4.61, 12.71, 6.65], [2.56, 7.63, 7.24], [3.57, 9.4, 7.26], [2.78, 11.68, 7.64], [4.35, 7.04, 7.87], [0.01, 8.83, 8.15], [0.7, 10.66, 8.57], [1.62, 7.9, 8.94], [3.59, 11.77, 9.82], [4.52, 9.05, 10.01], [0.0, 10.85, 10.43], [0.96, 12.58, 10.72], [2.63, 8.0, 11.04], [1.66, 10.16, 11.3], [2.63, 11.88, 11.57], [0.69, 6.96, 11.95], [4.29, 10.97, 12.19], [3.59, 8.09, 13.19], [1.93, 12.1, 13.42], [5.25, 7.17, 13.81], [0.97, 8.9, 14.08], [5.25, 11.06, 14.37], [4.29, 13.23, 14.66], [2.63, 8.2, 14.93], [3.32, 10.02, 15.31], [4.29, 7.28, 15.55], [0.97, 11.15, 16.55], [1.93, 8.41, 16.78], [2.63, 10.24, 17.17], [3.59, 11.96, 17.44], [5.25, 7.37, 17.73], [4.29, 9.54, 18.02], [0.0, 11.26, 18.29], [0.69, 13.09, 18.67], [1.66, 10.35, 18.91], [0.97, 7.46, 19.91], [4.56, 11.48, 20.14], [0.01, 13.3, 20.53], [3.57, 8.28, 20.78], [2.61, 10.45, 21.1], [1.67, 12.6, 21.38], [5.23, 7.6, 21.64], [0.64, 9.43, 22.06], [4.31, 13.4, 22.28], [3.49, 10.56, 23.34], [4.49, 7.8, 23.48], [5.14, 9.63, 23.91], [0.86, 11.35, 24.2], [2.56, 6.65, 24.27], [1.56, 8.91, 24.74], [2.52, 10.73, 25.11], [3.29, 12.46, 25.55], [4.09, 9.6, 25.64], [2.98, 0.34, 53.97], [0.96, 3.17, 53.01], [0.87, 13.22, 53.4], [2.75, 2.97, 53.5], [5.06, 1.72, 53.06], [3.33, 5.07, 53.5], [3.43, 1.56, 53.02], [0.21, 4.68, 52.15], [2.93, 1.3, 51.46], [0.73, 5.04, 50.63], [0.73, 1.77, 50.52], [2.34, 5.17, 50.57], [0.01, 6.42, 50.14], [3.29, 3.12, 50.15], [3.35, 13.47, 50.12], [0.25, 3.81, 49.66], [2.94, 0.43, 48.25], [0.76, 3.34, 47.85], [0.71, 13.29, 47.83], [2.66, 3.0, 47.79], [5.0, 1.82, 47.29], [3.3, 5.13, 47.3], [3.39, 1.65, 47.25], [0.27, 4.68, 46.53], [2.89, 1.3, 45.73], [0.76, 5.02, 45.02], [0.68, 1.76, 44.96], [2.37, 5.2, 44.97], [0.04, 6.37, 44.47], [3.34, 3.16, 44.44], [3.39, 13.47, 44.41], [0.32, 3.8, 44.02], [2.94, 0.43, 42.57], [0.76, 3.34, 42.18], [0.71, 13.29, 42.15], [2.66, 3.0, 42.11], [5.0, 1.82, 41.61], [3.3, 5.13, 41.63], [3.39, 1.65, 41.57], [0.27, 4.68, 40.86], [2.89, 1.3, 40.06], [0.76, 5.02, 39.34], [0.68, 1.76, 39.28], [2.37, 5.2, 39.3], [0.04, 6.37, 38.8], [3.34, 3.16, 38.76], [3.39, 13.47, 38.73], [0.32, 3.8, 38.34], [2.94, 0.43, 36.9], [0.76, 3.34, 36.5], [0.71, 13.29, 36.48], [2.66, 3.0, 36.43], [5.0, 1.82, 35.93], [3.3, 5.13, 35.95], [3.39, 1.65, 35.89], [0.27, 4.68, 35.18], [2.89, 1.3, 34.38], [0.76, 5.02, 33.66], [0.68, 1.76, 33.6], [2.37, 5.2, 33.62], [0.04, 6.37, 33.12], [3.34, 3.16, 33.08], [3.39, 13.47, 33.06], [0.32, 3.8, 32.66], [2.9, 0.38, 31.21], [0.84, 3.22, 30.86], [0.76, 13.03, 30.7], [2.74, 2.9, 30.63], [5.11, 1.62, 30.46], [3.23, 5.07, 30.51], [3.51, 1.51, 30.2], [0.1, 4.5, 29.6], [3.3, 1.15, 28.62], [0.45, 5.03, 28.1], [0.62, 1.66, 27.99], [2.06, 5.11, 27.95], [5.01, 6.49, 27.94], [2.94, 3.04, 27.53], [3.73, 13.11, 27.37], [5.03, 3.92, 27.08], [2.98, 7.1, 53.97], [0.96, 9.93, 53.01], [0.87, 6.47, 53.4], [2.75, 9.73, 53.5], [5.06, 8.47, 53.06], [3.33, 11.82, 53.5], [3.43, 8.31, 53.02], [0.21, 11.43, 52.15], [2.93, 8.06, 51.46], [0.73, 11.79, 50.63], [0.73, 8.52, 50.52], [2.34, 11.92, 50.57], [0.01, 13.17, 50.14], [3.29, 9.87, 50.15], [3.35, 6.72, 50.12], [0.25, 10.56, 49.66], [2.94, 7.18, 48.25], [0.76, 10.09, 47.85], [0.71, 6.54, 47.83], [2.66, 9.75, 47.79], [5.0, 8.57, 47.29], [3.3, 11.89, 47.3], [3.39, 8.4, 47.25], [0.27, 11.43, 46.53], [2.89, 8.05, 45.73], [0.76, 11.77, 45.02], [0.68, 8.51, 44.96], [2.37, 11.95, 44.97], [0.04, 13.13, 44.47], [3.34, 9.91, 44.44], [3.39, 6.72, 44.41], [0.32, 10.55, 44.02], [2.94, 7.18, 42.57], [0.76, 10.09, 42.18], [0.71, 6.54, 42.15], [2.66, 9.75, 42.11], [5.0, 8.57, 41.61], [3.3, 11.89, 41.63], [3.39, 8.4, 41.57], [0.27, 11.43, 40.86], [2.89, 8.05, 40.06], [0.76, 11.77, 39.34], [0.68, 8.51, 39.28], [2.37, 11.95, 39.3], [0.04, 13.13, 38.8], [3.34, 9.91, 38.76], [3.39, 6.72, 38.73], [0.32, 10.55, 38.34], [2.94, 7.18, 36.9], [0.76, 10.09, 36.5], [0.71, 6.54, 36.48], [2.66, 9.75, 36.43], [5.0, 8.57, 35.93], [3.3, 11.89, 35.95], [3.39, 8.4, 35.89], [0.27, 11.43, 35.18], [2.89, 8.05, 34.38], [0.76, 11.77, 33.66], [0.68, 8.51, 33.6], [2.37, 11.95, 33.62], [0.04, 13.13, 33.12], [3.34, 9.91, 33.08], [3.39, 6.72, 33.06], [0.32, 10.55, 32.66], [2.78, 7.12, 31.25], [0.62, 10.1, 30.76], [0.56, 6.51, 30.72], [2.5, 9.74, 30.93], [4.81, 8.56, 30.42], [3.46, 11.76, 30.65], [3.21, 8.41, 30.34], [0.27, 11.21, 29.16], [2.63, 8.21, 28.82], [1.2, 11.73, 27.91], [0.81, 8.08, 26.81], [2.66, 12.04, 28.52], [0.44, 12.98, 27.16], [4.03, 9.88, 27.93], [3.16, 6.58, 28.09], [1.49, 10.51, 26.83]], "relaxed_positions_A": [[3.7, 1.98, 6.51], [1.98, 5.96, 6.65], [5.18, 0.88, 7.24], [0.95, 2.65, 7.26], [0.15, 4.92, 7.64], [1.72, 0.29, 7.87], [2.63, 2.08, 8.15], [3.33, 3.91, 8.57], [4.25, 1.15, 8.94], [0.97, 5.02, 9.82], [1.9, 2.29, 10.01], [2.63, 4.1, 10.43], [3.59, 5.83, 10.72], [0.01, 1.25, 11.04], [4.29, 3.4, 11.3], [0.0, 5.13, 11.57], [3.32, 0.21, 11.95], [1.66, 4.22, 12.19], [0.97, 1.33, 13.19], [4.56, 5.35, 13.42], [2.63, 0.42, 13.81], [3.59, 2.14, 14.08], [2.63, 4.31, 14.37], [1.66, 6.47, 14.66], [0.0, 1.44, 14.93], [0.69, 3.27, 15.31], [1.66, 0.53, 15.55], [3.59, 4.4, 16.55], [4.56, 1.66, 16.78], [5.25, 3.49, 17.17], [0.97, 5.21, 17.44], [2.63, 0.62, 17.73], [1.66, 2.79, 18.02], [2.63, 4.51, 18.29], [3.32, 6.34, 18.67], [4.29, 3.6, 18.91], [3.59, 0.71, 19.91], [1.93, 4.72, 20.14], [2.62, 6.55, 20.52], [0.99, 1.51, 20.81], [0.03, 3.68, 21.12], [4.26, 5.86, 21.4], [2.64, 0.8, 21.66], [3.39, 2.61, 22.08], [1.62, 6.66, 22.23], [1.05, 3.69, 23.27], [2.0, 0.96, 23.53], [2.71, 2.8, 23.94], [3.63, 4.55, 24.29], [5.23, 13.48, 24.48], [4.37, 2.17, 24.86], [0.14, 3.97, 25.05], [0.83, 5.71, 25.28], [1.67, 2.78, 25.6], [1.07, 8.73, 6.51], [4.61, 12.71, 6.65], [2.56, 7.63, 7.24], [3.57, 9.4, 7.26], [2.78, 11.68, 7.64], [4.35, 7.04, 7.87], [0.01, 8.83, 8.15], [0.7, 10.66, 8.57], [1.62, 7.9, 8.94], [3.59, 11.77, 9.82], [4.52, 9.05, 10.01], [0.0, 10.85, 10.43], [0.96, 12.58, 10.72], [2.63, 8.0, 11.04], [1.66, 10.16, 11.3], [2.63, 11.88, 11.57], [0.69, 6.96, 11.95], [4.29, 10.97, 12.19], [3.59, 8.09, 13.19], [1.93, 12.1, 13.42], [5.25, 7.17, 13.81], [0.97, 8.9, 14.08], [5.25, 11.06, 14.37], [4.29, 13.23, 14.66], [2.63, 8.2, 14.93], [3.32, 10.02, 15.31], [4.29, 7.28, 15.55], [0.97, 11.15, 16.55], [1.93, 8.41, 16.78], [2.63, 10.24, 17.17], [3.59, 11.96, 17.44], [5.25, 7.37, 17.73], [4.29, 9.54, 18.02], [0.0, 11.26, 18.29], [0.69, 13.09, 18.67], [1.66, 10.35, 18.91], [0.97, 7.46, 19.91], [4.56, 11.48, 20.14], [0.01, 13.3, 20.53], [3.57, 8.28, 20.78], [2.61, 10.44, 21.1], [1.67, 12.59, 21.37], [5.23, 7.59, 21.64], [0.64, 9.42, 22.05], [4.31, 13.39, 22.27], [3.5, 10.56, 23.32], [4.49, 7.79, 23.48], [5.14, 9.62, 23.91], [0.86, 11.34, 24.19], [2.56, 6.64, 24.28], [1.56, 8.9, 24.74], [2.52, 10.72, 25.08], [3.28, 12.44, 25.54], [4.09, 9.6, 25.63], [3.0, 0.35, 53.95], [0.98, 3.18, 52.99], [0.89, 13.23, 53.38], [2.77, 2.98, 53.48], [5.08, 1.73, 53.04], [3.35, 5.08, 53.47], [3.46, 1.57, 53.0], [0.23, 4.69, 52.13], [2.95, 1.31, 51.44], [0.75, 5.05, 50.61], [0.75, 1.78, 50.5], [2.36, 5.18, 50.55], [0.04, 6.43, 50.12], [3.32, 3.13, 50.13], [3.37, 13.48, 50.1], [0.27, 3.82, 49.64], [2.97, 0.44, 48.23], [0.79, 3.35, 47.83], [0.74, 13.3, 47.81], [2.69, 3.01, 47.76], [5.02, 1.83, 47.27], [3.33, 5.14, 47.28], [3.41, 1.65, 47.22], [0.29, 4.69, 46.51], [2.91, 1.31, 45.71], [0.78, 5.03, 44.99], [0.7, 1.77, 44.94], [2.39, 5.21, 44.95], [0.06, 6.38, 44.45], [3.36, 3.17, 44.41], [3.41, 13.48, 44.39], [0.34, 3.81, 44.0], [2.97, 0.44, 42.55], [0.79, 3.35, 42.16], [0.74, 13.3, 42.13], [2.69, 3.01, 42.09], [5.02, 1.83, 41.59], [3.33, 5.14, 41.61], [3.41, 1.65, 41.55], [0.29, 4.69, 40.83], [2.91, 1.31, 40.03], [0.78, 5.03, 39.32], [0.7, 1.77, 39.26], [2.39, 5.21, 39.28], [0.06, 6.38, 38.78], [3.36, 3.17, 38.74], [3.41, 13.48, 38.71], [0.34, 3.81, 38.32], [2.97, 0.44, 36.87], [0.79, 3.35, 36.48], [0.74, 13.3, 36.46], [2.69, 3.01, 36.41], [5.02, 1.83, 35.91], [3.33, 5.14, 35.93], [3.41, 1.65, 35.87], [0.29, 4.69, 35.16], [2.91, 1.31, 34.36], [0.78, 5.03, 33.64], [0.7, 1.77, 33.58], [2.39, 5.21, 33.6], [0.06, 6.38, 33.1], [3.36, 3.17, 33.06], [3.41, 13.48, 33.04], [0.34, 3.81, 32.64], [2.92, 0.38, 31.19], [0.84, 3.26, 30.82], [0.77, 13.05, 30.7], [2.75, 2.9, 30.6], [5.13, 1.64, 30.44], [3.22, 5.06, 30.5], [3.52, 1.52, 30.18], [0.1, 4.53, 29.56], [3.33, 1.16, 28.59], [0.43, 5.04, 28.04], [0.61, 1.67, 27.98], [2.05, 5.12, 27.89], [4.99, 6.5, 27.87], [2.9, 3.05, 27.53], [3.72, 13.11, 27.36], [5.01, 3.91, 27.05], [3.0, 7.11, 53.95], [0.98, 9.94, 52.99], [0.89, 6.48, 53.38], [2.77, 9.74, 53.48], [5.08, 8.48, 53.04], [3.35, 11.83, 53.47], [3.46, 8.32, 53.0], [0.23, 11.44, 52.13], [2.95, 8.07, 51.44], [0.75, 11.8, 50.61], [0.75, 8.53, 50.5], [2.36, 11.93, 50.55], [0.04, 13.18, 50.12], [3.32, 9.88, 50.13], [3.37, 6.73, 50.1], [0.27, 10.57, 49.64], [2.97, 7.19, 48.23], [0.79, 10.1, 47.83], [0.74, 6.55, 47.81], [2.69, 9.76, 47.76], [5.02, 8.58, 47.27], [3.33, 11.9, 47.28], [3.41, 8.41, 47.22], [0.29, 11.44, 46.51], [2.91, 8.06, 45.71], [0.78, 11.78, 44.99], [0.7, 8.52, 44.94], [2.39, 11.96, 44.95], [0.06, 13.14, 44.45], [3.36, 9.92, 44.41], [3.41, 6.73, 44.39], [0.34, 10.56, 44.0], [2.97, 7.19, 42.55], [0.79, 10.1, 42.16], [0.74, 6.55, 42.13], [2.69, 9.76, 42.09], [5.02, 8.58, 41.59], [3.33, 11.9, 41.61], [3.41, 8.41, 41.55], [0.29, 11.44, 40.83], [2.91, 8.06, 40.03], [0.78, 11.78, 39.32], [0.7, 8.52, 39.26], [2.39, 11.96, 39.28], [0.06, 13.14, 38.78], [3.36, 9.92, 38.74], [3.41, 6.73, 38.71], [0.34, 10.56, 38.32], [2.97, 7.19, 36.87], [0.79, 10.1, 36.48], [0.74, 6.55, 36.46], [2.69, 9.76, 36.41], [5.02, 8.58, 35.91], [3.33, 11.9, 35.93], [3.41, 8.41, 35.87], [0.29, 11.44, 35.16], [2.91, 8.06, 34.36], [0.78, 11.78, 33.64], [0.7, 8.52, 33.58], [2.39, 11.96, 33.6], [0.06, 13.14, 33.1], [3.36, 9.92, 33.06], [3.41, 6.73, 33.04], [0.34, 10.56, 32.64], [2.78, 7.11, 31.24], [0.64, 10.1, 30.74], [0.55, 6.5, 30.71], [2.51, 9.74, 30.92], [4.83, 8.55, 30.4], [3.47, 11.75, 30.65], [3.22, 8.41, 30.33], [0.26, 11.2, 29.14], [2.65, 8.22, 28.81], [1.19, 11.73, 27.9], [0.79, 8.19, 26.9], [2.63, 12.07, 28.53], [0.43, 12.98, 27.14], [3.97, 9.93, 27.93], [3.13, 6.58, 28.05], [1.51, 10.52, 26.82]], "largest_force_eV_per_A": 0.021}, "notes_on_the_results": {"warnings": ["In the joined cell, through much of the slab of Ag₂ZnSiO₄, some distances between neighbours have changed by about 0.3 Å beyond any strain, so it may no longer have the structure that is named."]}, "run_times": ["structure search with the learned potential PET-MAD and D3 (268 atoms): 1,128 s on 16 vCPUs (AMD EPYC).", "r²SCAN+rVV10 potentials and edges of a bulk crystal in our DFT code, 2 runs (9 to 16 atoms): 4 to 14 s each on 16 vCPUs (AMD EPYC, Intel Xeon).", "HSE06 band edges of a bulk crystal in our DFT code, 2 runs (9 to 16 atoms): 10 to 18 s each on 16 vCPUs (AMD EPYC).", "r²SCAN+rVV10 relaxation of a slab in our DFT code, 3 runs (108 to 268 atoms): 233 to 2,600 s each on 16 vCPUs (Intel Xeon).", "r²SCAN+rVV10 single point of a slab in our DFT code, 3 runs (108 to 268 atoms): 70 to 857 s each on 16 vCPUs (Intel Xeon)."]}